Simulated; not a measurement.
{"reaction": "MoI4 + H2O2 → Mo(OOH)I3 + HI", "what": "Protolysis in the gas: the OOH of H2O2 takes the place of I on Mo, and that leaves with its H.", "about": "One reaction of two uncharged molecules in the gas. The first is a precursor for atomic layer or chemical vapour deposition, a fragment of one or the product of its earlier exchanges, and the other a co-reactant, etchant, by-product or radical that it may meet. Such reactions run where doses overlap, and are only analogues of those on a surface. The reaction was listed by rule, so the same pair may react faster in another way, and its molecules may never have been made. Each is taken as a monomer, though some, such as BH3 and many of Al's, dimerise. Formulas show which atoms are joined, and no multiple bonds.", "method": {"program": "PySCF 2.15.1, in Gaussian basis sets with density fitting. Elements beyond Kr have scalar-relativistic core potentials, and lighter ones no relativity.", "search": "The learned potential OrbMol-v2 searched each molecule's shapes, conformers and spins. It sought the path from random guesses with the bonds half made, and by drawing the free molecules together, and followed each saddle down on both sides. Isomers of one complex are taken to interconvert freely.", "structures": "The lowest few forms of each molecule and the lowest path's saddles were relaxed in ωB97X-D3(BJ), in def2-TZVP with def2-SVP on C and H. So were that path's intermediates, and the reactants' complex and the deepest one where the potential binds them by over 34 kJ/mol, in one whole spin. That functional also gave the harmonic vibrations (by finite differences), the dipoles, the Mayer bond orders and the Hirshfeld charges, whose free atoms are spherical, spin-restricted Hartree–Fock ones.", "energies": "Single points on those structures in def2-TZVPD, with no counterpoise correction. ωB97M-V is the main method, and each molecule has the spin that is lowest in it. Open shells are unrestricted, and so is a singlet saddle, pair's complex or molecule with a partly filled d shell, where ωB97X-D3(BJ) finds that lower. Those states were tested for stability only in that functional, from which the others start. The d⁰ molecules of Cr, Ru and Os were tested too, unless a doubt says otherwise, but are taken as open shells only where all four functionals prefer that by 8 kJ/mol or more, since exact exchange favours it. Other singlet molecules are restricted and untested. r²SCAN has no exact exchange, and usually puts barriers too low. Spin–orbit coupling is left out, but for the levels of free O, OH and halogen atoms, which are from separate first-order PBE0 runs in our DFT code.", "CCSD(T)": "On restricted Hartree–Fock orbitals with a frozen core, in def2-TZVPP, plus MP2's change on going to def2-QZVPP. It isn't extrapolated to a complete basis. Transition metals' outer s and p shells, and the d shells of Ga to Br and In to I, are correlated in these valence bases with no counterpoise correction, which overbinds their saddles and complexes (by up to 26 kJ/mol, or 39%, in a few tests in MP2).", "thermal_terms": "Ideal gases at 1 bar, of rigid rotors with unscaled harmonic vibrations, each in one conformer. The entropy of modes under about 100 cm⁻¹ is damped by Grimme's formula. All the methods share these terms.", "rates": "Transition-state theory from the free reactants over each saddle, with Eckart's tunnelling. That is in series with their meeting, as hard spheres 5 Å across, and with the products' parting, by detailed balance with such a meeting (or for a single product, with its falling apart at kT/h). They're forward rates, in the limit of high pressure, with any complex in a steady state. An error of 10 kJ/mol changes one eightfold at 300 °C. The shared entropies' error can be tenfold too, and isn't in the spread."}, "known_errors": ["Against measurements on small molecules, ωB97M-V missed three of our five marks. Its reaction enthalpies are off by 7 kJ/mol on average (8%) in 27 cases with no transition metal, which passed, and by 20 (24%) in 14 with one, which missed. Its 16 rates of abstraction are off threefold on average, which passed. Its 12 other rates are off twentyfold, and their changes between like cases by 106%, which missed. The worst are its only two of transition metals: Ti(NMe2)4 with NH3 is ten million times too slow, for no known reason, and Fe(CO)4 with H2, which changes spin, 20,000 times too fast. Its 20 activation energies are off by 7 kJ/mol (42%), which missed. In that order CCSD(T), which lacks that Ti case, is off by 6%, 16%, elevenfold, eightfold and 21%. Four more cases have no calculated rate. Nearly all the rates are of silanes and germanes, and none is of Mo, W, Ru, Rh or Ir, nor of an exchange between centres, a silylation, an addition to an oxo or a transfer of O.", "In 47 random cases with a rate, most of them small, a separate search from other random starts gave one over ten times higher in 1 (2%), by 300,000 times, and over ten times lower in 2.", "DFT refines only the potential's lowest saddle for a stage, unless that fails. "], "molecules": {"MoI4": {"spin": "triplet", "other_spins_over_it_kJ_mol": {"singlet, as one determinant that mixes spins (⟨S²⟩ is 1.01 in ωB97M-V), so the pure spin's gap can be twice this": {"ωB97M-V": 33.4, "PW6B95-D3(BJ)": 30.6, "PBE0-D3(BJ)": 33.5, "r²SCAN-D4": 39.8}}, "reacting_bonds": ["Mo–I 2.53 Å, order 1.28"], "charges_e": ["Mo +0.34"], "dipole_D": 0.0, "symmetry_number": 12}, "H2O2": {"spin": "singlet", "reacting_bonds": ["H–O 0.97 Å, order 0.98"], "dipole_D": 1.85, "symmetry_number": 2}, "Mo(OOH)I3": {"spin": "triplet", "other_spins_over_it_kJ_mol": {"singlet, as one determinant that mixes spins (⟨S²⟩ is 1.00 in ωB97M-V), so the pure spin's gap can be twice this": {"ωB97M-V": 33.4, "PW6B95-D3(BJ)": 29.7, "PBE0-D3(BJ)": 32.5, "r²SCAN-D4": 36.9}}, "reacting_bonds": ["Mo–O 1.88 Å, order 0.93; summed over that group's 2 donor atoms, 1.22"], "charges_e": ["Mo +0.45"], "dipole_D": 2.38, "symmetry_number": 1}, "HI": {"spin": "singlet", "reacting_bonds": ["H–I 1.61 Å, order 0.99"], "dipole_D": 0.51, "symmetry_number": 1}}, "reaction_enthalpy_at_298_K_kJ_mol": {"ωB97M-V": 0.2, "PW6B95-D3(BJ)": 18.4, "PBE0-D3(BJ)": 18.3, "r²SCAN-D4": -0.3, "CCSD(T)": 14.9, "range": "18.7 kJ/mol, 179% of their mean size", "signs": "too near zero to tell"}, "of_which_zero_point_kJ_mol": -10.8, "reaction_entropy_at_298_K_J_mol_K": 2.5, "ωB97M-V_reaction_free_energy_at_1_bar_kJ_mol": {"100 °C": -1.1, "200 °C": -2.2, "300 °C": -3.4, "400 °C": -4.9}, "paths": [{"whole_spin": "triplet", "tries": 264, "path": "The lowest found. A lower one may exist.", "stages": [{"saddle_between": "the reactants' complex and the products' complex, by descents in DFT", "imaginary_mode_cm-1": "794i", "enthalpy_over_the_free_reactants_at_298_K_kJ_mol": {"ωB97M-V": 22.6, "PW6B95-D3(BJ)": 30.6, "PBE0-D3(BJ)": 26.5, "r²SCAN-D4": 15.8, "range": "14.8 kJ/mol, 62% of their mean size", "signs": "agree"}, "of_which_zero_point_kJ_mol": -9.6, "entropy_at_298_K_J_mol_K": -161.2, "parting": ["Mo–I 2.86 Å, order 0.62", "H–O 1.46 Å, order 0.21"], "forming": ["Mo–O 2.04 Å, order 0.60; summed over that group's 2 donor atoms, 0.93", "H–I 1.74 Å, order 0.71"], "charge_on_the_first_reactants_atoms_e": -0.04, "spin_on_them": 1.96, "structure_Å": "Mo 0.00 0.00 0.00; I -0.22 1.76 1.93; I -1.14 -1.89 1.27; I 0.93 -1.77 -2.04; I -1.70 1.04 -1.62; O 1.70 1.28 -0.72; H 1.76 1.98 -0.04; O 2.03 0.10 0.02; H 2.06 -0.87 -1.06"}], "lowest_complexes_found": [{"what": "the reactants' complex", "enthalpy_over_the_free_reactants_at_298_K_kJ_mol": {"ωB97M-V": -49.6, "PW6B95-D3(BJ)": -43.0, "PBE0-D3(BJ)": -44.2, "r²SCAN-D4": -43.4, "range": "6.6 kJ/mol, 15% of their mean size", "signs": "agree"}, "entropy_at_298_K_J_mol_K": -146.3, "parting": ["Mo–I 2.58 Å, order 1.13", "H–O 0.98 Å, order 0.93"], "forming": ["Mo–O 2.33 Å, order 0.27; summed over that group's 2 donor atoms, 0.30", "H–I 2.59 Å, order 0.08"], "charge_on_the_first_reactants_atoms_e": -0.09, "spin_on_them": 1.97}]}], "rates": {"°C": [100, 200, 300, 400], "log10_rate_constant_cm3_per_molecule_and_s": {"ωB97M-V": [-17.8, -17.0, -16.4, -16.0], "PW6B95-D3(BJ)": [-18.9, -17.9, -17.2, -16.6], "PBE0-D3(BJ)": [-18.4, -17.4, -16.8, -16.3], "r²SCAN-D4": [-16.8, -16.2, -15.8, -15.4], "range": [2.1, 1.7, 1.4, 1.2]}, "ωB97M-V_log10_chance_per_collision": [-8.4, -7.6, -7.1, -6.7], "ωB97M-V_limited_at_300_°C_by": "a saddle", "ωB97M-V_tunnelling_factor_at_the_highest_saddle": [1.5, 1.3, 1.2, 1.2]}, "run_times": ["search over shapes, conformers and spins, with the learned potential OrbMol-v2, 4 runs (2 to 7 atoms): 7 to 46 s each on 4 vCPUs (AMD EPYC, Intel Xeon).", "ωB97X-D3(BJ) relaxations and vibrations, and single points in four functionals, in PySCF, 2 runs (5 to 7 atoms): 5,216 to 7,653 s each on 16 vCPUs (AMD EPYC).", "ωB97X-D3(BJ) relaxations and vibrations, and single points in four functionals, in PySCF, 2 runs (2 to 4 atoms): 11 to 23 s each on 4 vCPUs (AMD EPYC).", "search for a reaction's path, with the learned potential OrbMol-v2, 2 runs (9 atoms): 168 to 237 s each on 16 vCPUs (AMD EPYC, Intel Xeon).", "ωB97X-D3(BJ) saddle search and vibrations, and single points in four functionals, in PySCF (9 atoms): 3,604 s on 16 vCPUs (AMD EPYC).", "ωB97X-D3(BJ) relaxation of a complex, its vibrations, and single points in four functionals, in PySCF (9 atoms): 2,108 s on 16 vCPUs (AMD EPYC).", "CCSD(T) in a triple-zeta basis, and MP2 in that and a quadruple-zeta one, in PySCF, 2 runs (5 to 7 atoms): 5,067 to 15,855 s each on 32 vCPUs (AMD EPYC).", "CCSD(T) in a triple-zeta basis, and MP2 in that and a quadruple-zeta one, in PySCF, 2 runs (2 to 4 atoms): 5 to 10 s each on 4 vCPUs (AMD EPYC)."]}